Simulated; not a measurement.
{"material": "I4/mmm MoSi₂(101) on C2/m Al₂O₃(100)", "family": "metals on semiconductors and insulators", "design": {"substrate": "Al2O3 C2/m", "film": "MoSi2", "fit": 1}, "method": "One abrupt interface between two stoichiometric slabs in vacuum, at 0 K, with the film strained to the substrate. Each crystal was relaxed beforehand in r²SCAN+rVV10 in VASP. The learned potential PET-MAD ranked its faces and endings, and with D3 chose the arrangement, and but for a ferromagnet set the film's thinning and inner displacements and each slab's far face, which DFT holds as they are. r²SCAN+rVV10 in our DFT code (PAW, 480 eV, dipole correction) relaxed up to 6 Å on each side of the interface, and the same atoms of each slab alone, for up to three pairs of endings. The values are those of the pair with the highest work of separation less what its two cuts cost in the potential. Band edges are those of the unstrained bulk crystals in HSE06, plus any spin–orbit shift from r²SCAN in VASP, lined up by the atoms' potentials in each slab's middle, and followed to the interface along any field there.", "check_against_measurements": {"summary": "The barriers were compared with published measurements on 249 pairs, whatever face was measured and with a pair's two barriers related by its measured gap, and were 0.45 eV off for electrons and 0.53 for holes (root mean square), with the largest misses on wide gaps. Their differences between two substrates under one metal beat predicting none, though for electrons only narrowly without the gaps of over 5 eV, but those between two metals on one substrate didn't: they were 0.44 eV off against 0.38, though 70% of those measured at 0.2 eV or more had the right sign. The works were compared with those of 62 pairs, mostly from liquid drops on ceramics or glass and then raised by 28% (the median by which the solid metals' calculated surface energies exceed their liquids' measured surface tensions), and were 0.76 J/m² too high on average, most of all on nitrides, SiC and diamond, and their differences were worse than predicting none (1.04 against 0.54 J/m²). The dipole is unchecked. Where two metals' barriers were calculated to differ by 0.65 eV or more, the measured difference was typically a third of that, so a ranking of metals is the calculation's, and may not hold in real contacts. The 25 electron barriers that were calculated at 0.6 eV or less, with 1.5 eV or more for holes, were 0.5 eV too low on average. About a fifth of the library was added after this comparison: most of its magnets, ordered alloys and semimetals, every crystal of over 24 atoms, and those with Pr, Nd or a noble gas. Eleven electron barriers with those metals, seven of them Cr's, were then 0.77 eV off, or 0.43 without Cr on BN, which was 2.2 eV too low. Three more were stopped unfinished.", "properties": {"electron barrier": {"bar": "missed, with an error in a change of substrate of 0.63 eV, against a bar of 0.40 and 1.31 for predicting no change", "least_change_taken_as_resolved": "0.65 eV"}, "hole barrier": {"bar": "missed, with an error in a change of substrate of 0.80 eV, against a bar of 0.40 and 1.71 for predicting no change", "least_change_taken_as_resolved": "0.8 eV"}}, "failed": {"a barrier's change between two metals on one substrate": "an error of 0.44 eV, against a bar of 0.40 and 0.38 for predicting no change", "work of separation": "an error in a change of 1.04 J/m², against a bar of 0.45 and 0.54 for predicting no change"}}, "known_limit": "Against measurements of liquid metals on crystals with a gap, this method's works of separation did worse than predicting no change. They are those of ideal, clean faces, and can be many times the measured ones, above all on diamond, SiC and nitrides. Our DFT code often warns that a k-mesh, which is shifted off Γ, lacks the crystal's symmetry. For 107 bulk crystals with that warning, the HSE06 gaps were within 0.1 eV of VASP's. Its effect on the slabs is untested.", "warnings": ["Nothing tests whether the two crystals would react, or whether this interface could be grown. Other faces, endings or oxygen contents can give very different values."], "substrate": {"formula": "Al2O3", "space_group": "C2/m", "lattice_lengths_A": [11.754, 2.903, 5.61], "face": "(100)", "cells_in_the_ending": 1, "outer_planes_before_relaxing": "AlO₂, Al at 0.9 Å, O₂ at 2.0 Å", "hse06_gap_eV": 6.64, "spin_orbit_coupling_included": false, "bare_ionisation_energy_eV": 7.94, "bare_electron_affinity_eV": 1.3}, "film": {"formula": "MoSi2", "space_group": "I4/mmm", "lattice_lengths_A": [3.198, 3.198, 7.817], "face": "(101)", "cells_in_the_ending": 1, "outer_planes_before_relaxing": "Si, Mo at 1.0 Å, Si at 2.0 Å, Si at 3.0 Å", "bare_work_function_eV": 5.14}, "fit": "5 cells of MoSi₂(101) on 4 of Al₂O₃(100), with [13-1] along [011], in 65.1 Å² and 220 atoms; the film is strained by −0.6% and −2.9% in the plane and +1.0% along its normal", "values": {"electron_barrier_eV": 3.46, "hole_barrier_eV": 3.18, "work_of_separation_J_per_m2": 0.38, "shortest_distance_across_A": 2.93, "interface_dipole_eV": 0.38}, "standard_errors": {}, "definitions": {"electron_barrier_eV": "The substrate's conduction edge less the Fermi level.", "hole_barrier_eV": "The Fermi level less the substrate's valence edge.", "work_of_separation_J_per_m2": "The energy to part the interface into two relaxed slabs, with the film still strained.", "shortest_distance_across_A": "The shortest distance between an atom of the substrate and one of the film.", "interface_dipole_eV": "How far joining raises the film's levels against the substrate's, from where a common vacuum level puts them."}, "search": ["the learned potential PET-MAD, with D3's dispersion, relaxed 32 placings, and has a work of separation of 0.45 J/m² for this one", "Al₂O₃ ends, before relaxing and in one cell of its face, in AlO₂, Al at 0.9 Å, O₂ at 2.0 Å", "MoSi₂ ends, before relaxing and in one cell of its face, in Si, Mo at 1.0 Å, Si at 2.0 Å, Si at 3.0 Å"], "other_endings": [], "bonding": "shortest distance across 2.93 Å (Si–O, the film's atom first); contacts within 1.17 times their covalent radii and 0.7 Å of both atoms' shortest: none", "structure": {"cell_A": [[2.903, 5.61, 0.0], [-8.709, 5.61, 0.0], [0.0, 0.0, 48.0]], "symbols": "O O Al Al O O Al Al O O O O Al Al O O Al Al O O O O Al Al O O Al Al O O O O Al Al O O Al Al O O O O Al Al O O Al Al O O O O Al Al O O Al Al O O O O Al Al O O Al Al O O O O Al Al O O Al Al O O O O Al Al O O Al Al O O O O Al Al O O Al Al O O O O Al Al O O Al Al O O O O Al Al O O Al Al O O O O Al Al O O Al Al O O O O Al Al O O Al Al O O O O Al Al O O Al Al O O O O Al Al O O Al Al O O Si Mo Si Si Mo Si Si Mo Si Si Mo Si Si Mo Si Si Mo Si Si Mo Si Si Mo Si Si Mo Si Si Mo Si Si Mo Si Si Mo Si Si Mo Si Si Mo Si Si Mo Si Si Mo Si Si Mo Si Si Mo Si Si Mo Si Si Mo Si", "substrate_atoms": 160, "positions_from_the_learned_potential_A": [[-4.35, 6.75, 6.76], [-4.35, 9.92, 6.78], [-5.81, 11.14, 7.02], [-4.35, 8.33, 7.6], [-5.81, 8.31, 8.61], [-5.8, 11.17, 8.84], [-7.26, 5.52, 9.8], [-5.8, 8.41, 10.49], [-4.35, 9.57, 10.59], [-4.35, 7.06, 10.69], [-5.81, 8.25, 12.44], [-2.9, 5.72, 12.57], [-4.35, 6.89, 12.61], [-5.81, 9.77, 13.38], [-4.35, 9.72, 14.36], [-4.35, 7.02, 14.47], [-5.81, 6.97, 15.45], [-4.35, 9.84, 16.22], [-5.81, 11.02, 16.26], [-2.9, 8.49, 16.39], [-4.35, 9.67, 18.14], [-4.35, 7.14, 18.27], [-5.81, 8.32, 18.31], [-7.26, 5.59, 19.08], [-5.81, 11.15, 20.06], [-5.81, 8.44, 20.17], [-4.35, 8.39, 21.15], [-5.81, 5.66, 21.92], [-4.35, 6.84, 21.96], [-4.35, 9.92, 22.09], [-5.8, 11.09, 23.85], [-2.9, 8.58, 23.96], [-4.35, 9.75, 24.01], [-5.8, 7.03, 24.73], [-4.35, 6.99, 25.72], [-4.36, 9.84, 25.91], [-5.8, 4.22, 26.9], [-4.35, 7.02, 27.53], [-2.9, 8.24, 27.72], [-2.9, 5.78, 27.8], [-1.45, 6.75, 6.76], [-4.35, 4.31, 6.78], [-5.81, 5.53, 7.02], [-1.45, 8.33, 7.6], [-2.9, 8.31, 8.61], [-5.8, 5.56, 8.84], [-4.35, 5.52, 9.8], [-2.9, 8.41, 10.49], [-4.35, 3.97, 10.59], [-1.45, 7.06, 10.69], [-2.9, 8.25, 12.44], [-0.0, 5.72, 12.57], [-1.45, 6.89, 12.61], [-5.81, 4.16, 13.38], [-4.35, 4.11, 14.36], [-1.45, 7.02, 14.47], [-2.9, 6.97, 15.45], [-4.35, 4.23, 16.22], [-5.81, 5.41, 16.26], [-2.9, 2.88, 16.39], [-4.35, 4.06, 18.14], [-1.45, 7.14, 18.27], [-2.9, 8.32, 18.31], [-4.35, 5.59, 19.08], [-5.81, 5.54, 20.06], [-2.9, 8.44, 20.17], [-1.45, 8.39, 21.15], [-2.9, 5.66, 21.92], [-1.45, 6.84, 21.96], [-4.35, 4.31, 22.09], [-5.81, 5.49, 23.85], [-2.9, 2.98, 23.96], [-4.35, 4.14, 24.02], [-2.9, 7.03, 24.73], [-1.45, 6.98, 25.71], [-4.35, 4.25, 25.91], [-2.9, 4.22, 26.91], [-1.44, 7.04, 27.53], [-2.9, 2.63, 27.72], [-0.0, 5.8, 27.77], [-7.26, 6.75, 6.76], [1.45, 4.31, 6.78], [0.0, 5.53, 7.02], [-7.26, 8.33, 7.6], [0.0, 2.7, 8.61], [0.0, 5.56, 8.84], [1.45, 5.52, 9.8], [0.0, 2.8, 10.49], [1.45, 3.97, 10.59], [-7.26, 7.06, 10.69], [0.0, 2.64, 12.44], [-5.81, 5.72, 12.57], [-7.26, 6.89, 12.61], [-0.0, 4.16, 13.38], [1.45, 4.11, 14.36], [-7.26, 7.02, 14.47], [0.0, 1.36, 15.45], [1.45, 4.23, 16.22], [-0.0, 5.41, 16.26], [-5.81, 8.49, 16.39], [1.45, 4.06, 18.14], [-7.26, 7.14, 18.27], [0.0, 2.71, 18.31], [1.45, 5.59, 19.08], [-0.0, 5.54, 20.06], [0.0, 2.83, 20.17], [-7.26, 8.39, 21.15], [0.0, 0.05, 21.92], [-7.26, 6.84, 21.96], [1.45, 4.31, 22.09], [-0.0, 5.48, 23.85], [-5.81, 8.58, 23.96], [1.45, 4.14, 24.02], [0.0, 1.41, 24.73], [-7.25, 6.99, 25.71], [1.45, 4.23, 25.92], [-5.81, 9.83, 26.91], [-7.26, 6.99, 27.53], [-5.81, 8.25, 27.76], [-5.8, 5.79, 27.75], [-1.45, 1.14, 6.76], [-1.45, 4.31, 6.78], [-2.9, 5.53, 7.02], [-1.45, 2.72, 7.6], [-2.9, 2.7, 8.61], [-2.9, 5.56, 8.84], [-1.45, 5.52, 9.8], [-2.9, 2.8, 10.49], [-1.45, 3.97, 10.59], [-1.45, 1.45, 10.69], [-2.9, 2.64, 12.44], [-0.0, 0.11, 12.57], [-1.45, 1.28, 12.61], [-2.9, 4.16, 13.38], [-1.45, 4.11, 14.36], [-1.45, 1.41, 14.47], [0.0, 6.97, 15.45], [-1.45, 4.23, 16.22], [-2.9, 5.41, 16.26], [-0.0, 2.88, 16.39], [-1.45, 4.06, 18.14], [-1.45, 1.53, 18.27], [-2.9, 2.71, 18.31], [-1.45, 5.59, 19.08], [-2.9, 5.54, 20.06], [-2.9, 2.83, 20.17], [-1.45, 2.78, 21.15], [0.0, 5.66, 21.92], [-1.45, 1.23, 21.96], [-1.45, 4.31, 22.09], [-2.9, 5.49, 23.85], [0.0, 2.97, 23.96], [-1.45, 4.14, 24.02], [-0.0, 7.02, 24.73], [-1.45, 1.38, 25.7], [-1.45, 4.24, 25.92], [-0.0, 4.22, 26.92], [-1.45, 1.4, 27.52], [0.0, 2.63, 27.74], [0.0, 0.18, 27.74], [-3.53, 6.49, 41.24], [-2.71, 4.24, 40.28], [-4.78, 5.34, 39.38], [-3.94, 3.09, 38.38], [-3.11, 5.32, 37.36], [-5.19, 6.44, 36.38], [-4.36, 4.22, 35.39], [-3.53, 6.46, 34.41], [-2.71, 4.21, 33.38], [-4.78, 5.33, 32.39], [-1.04, 4.19, 31.5], [-3.09, 5.31, 30.51], [-6.44, 9.86, 41.24], [-5.61, 7.61, 40.28], [1.03, 3.09, 39.38], [-6.85, 6.45, 38.38], [-6.01, 8.68, 37.36], [0.62, 4.2, 36.38], [-7.26, 7.59, 35.39], [-6.43, 9.83, 34.41], [-5.6, 7.58, 33.38], [1.04, 3.1, 32.4], [-3.94, 7.56, 31.49], [-6.0, 8.65, 30.49], [-0.63, 7.61, 41.24], [0.19, 5.36, 40.28], [-1.88, 6.46, 39.38], [-1.04, 4.21, 38.38], [-0.21, 6.44, 37.36], [-2.28, 7.56, 36.38], [-1.46, 5.34, 35.39], [-0.63, 7.58, 34.41], [0.21, 5.33, 33.38], [-1.87, 6.46, 32.41], [1.87, 5.32, 31.47], [-0.22, 6.39, 30.51], [-6.44, 5.37, 41.24], [-2.71, 8.73, 40.28], [-4.78, 9.82, 39.38], [-3.94, 7.57, 38.38], [-6.01, 4.2, 37.36], [-8.09, 5.32, 36.38], [-4.36, 8.71, 35.39], [-6.43, 5.34, 34.41], [-2.7, 8.7, 33.38], [-4.77, 9.82, 32.4], [-3.94, 3.07, 31.47], [-6.02, 4.18, 30.53], [-0.63, 3.12, 41.24], [0.19, 0.87, 40.28], [-1.88, 1.97, 39.38], [1.86, 5.33, 38.38], [-0.21, 1.95, 37.36], [-2.28, 3.07, 36.38], [1.44, 6.46, 35.39], [-0.63, 3.1, 34.41], [0.2, 0.85, 33.38], [-1.88, 1.96, 32.4], [-6.85, 6.44, 31.49], [-0.2, 1.96, 30.55]], "relaxed_positions_A": [[-4.35, 6.75, 6.76], [-4.35, 9.92, 6.78], [-5.81, 11.14, 7.02], [-4.35, 8.33, 7.6], [-5.81, 8.31, 8.61], [-5.8, 11.17, 8.84], [-7.26, 5.52, 9.8], [-5.8, 8.41, 10.49], [-4.35, 9.57, 10.59], [-4.35, 7.06, 10.69], [-5.81, 8.25, 12.44], [-2.9, 5.72, 12.57], [-4.35, 6.89, 12.61], [-5.81, 9.77, 13.38], [-4.35, 9.72, 14.36], [-4.35, 7.02, 14.47], [-5.81, 6.97, 15.45], [-4.35, 9.84, 16.22], [-5.81, 11.02, 16.26], [-2.9, 8.49, 16.39], [-4.35, 9.67, 18.14], [-4.35, 7.14, 18.27], [-5.81, 8.32, 18.31], [-7.26, 5.59, 19.08], [-5.81, 11.15, 20.06], [-5.81, 8.44, 20.17], [-4.35, 8.39, 21.15], [-5.81, 5.66, 21.92], [-4.35, 6.84, 21.96], [-4.35, 9.92, 22.09], [-5.8, 11.09, 23.84], [-2.9, 8.58, 23.95], [-4.35, 9.75, 24.03], [-5.8, 7.03, 24.74], [-4.35, 6.99, 25.71], [-4.35, 9.85, 25.91], [-5.8, 4.22, 26.91], [-4.35, 7.02, 27.53], [-2.9, 8.24, 27.72], [-2.89, 5.79, 27.76], [-1.45, 6.75, 6.76], [-4.35, 4.31, 6.78], [-5.81, 5.53, 7.02], [-1.45, 8.33, 7.6], [-2.9, 8.31, 8.61], [-5.8, 5.56, 8.84], [-4.35, 5.52, 9.8], [-2.9, 8.41, 10.49], [-4.35, 3.97, 10.59], [-1.45, 7.06, 10.69], [-2.9, 8.25, 12.44], [0.0, 5.72, 12.57], [-1.45, 6.89, 12.61], [-5.81, 4.16, 13.38], [-4.35, 4.11, 14.36], [-1.45, 7.02, 14.47], [-2.9, 6.97, 15.45], [-4.35, 4.23, 16.22], [-5.81, 5.41, 16.26], [-2.9, 2.88, 16.39], [-4.35, 4.06, 18.14], [-1.45, 7.14, 18.27], [-2.9, 8.32, 18.31], [-4.35, 5.59, 19.08], [-5.81, 5.54, 20.06], [-2.9, 8.44, 20.17], [-1.45, 8.39, 21.15], [-2.9, 5.66, 21.92], [-1.45, 6.84, 21.96], [-4.35, 4.31, 22.09], [-5.8, 5.49, 23.84], [-2.9, 2.97, 23.95], [-4.35, 4.14, 24.03], [-2.9, 7.03, 24.74], [-1.45, 6.99, 25.7], [-4.35, 4.24, 25.91], [-2.89, 4.22, 26.91], [-1.44, 7.03, 27.53], [-2.89, 2.63, 27.72], [0.0, 5.79, 27.74], [-7.26, 6.75, 6.76], [1.45, 4.31, 6.78], [0.0, 5.53, 7.02], [-7.26, 8.33, 7.6], [0.0, 2.7, 8.61], [0.0, 5.56, 8.84], [1.45, 5.52, 9.8], [0.0, 2.8, 10.49], [1.45, 3.97, 10.59], [-7.26, 7.06, 10.69], [0.0, 2.64, 12.44], [-5.81, 5.72, 12.57], [-7.26, 6.89, 12.61], [0.0, 4.16, 13.38], [1.45, 4.11, 14.36], [-7.26, 7.02, 14.47], [0.0, 1.36, 15.45], [1.45, 4.23, 16.22], [0.0, 5.41, 16.26], [-5.81, 8.49, 16.39], [1.45, 4.06, 18.14], [-7.26, 7.14, 18.27], [0.0, 2.71, 18.31], [1.45, 5.59, 19.08], [0.0, 5.54, 20.06], [0.0, 2.83, 20.17], [-7.26, 8.39, 21.15], [0.0, 0.05, 21.92], [-7.26, 6.84, 21.96], [1.45, 4.31, 22.09], [0.0, 5.48, 23.84], [-5.8, 8.58, 23.95], [1.45, 4.14, 24.03], [0.01, 1.42, 24.74], [-7.25, 6.99, 25.7], [1.45, 4.23, 25.9], [-5.8, 9.83, 26.91], [-7.25, 7.0, 27.53], [-5.8, 8.25, 27.74], [-5.79, 5.79, 27.75], [-1.45, 1.14, 6.76], [-1.45, 4.31, 6.78], [-2.9, 5.53, 7.02], [-1.45, 2.72, 7.6], [-2.9, 2.7, 8.61], [-2.9, 5.56, 8.84], [-1.45, 5.52, 9.8], [-2.9, 2.8, 10.49], [-1.45, 3.97, 10.59], [-1.45, 1.45, 10.69], [-2.9, 2.64, 12.44], [0.0, 0.11, 12.57], [-1.45, 1.28, 12.61], [-2.9, 4.16, 13.38], [-1.45, 4.11, 14.36], [-1.45, 1.41, 14.47], [0.0, 6.97, 15.45], [-1.45, 4.23, 16.22], [-2.9, 5.41, 16.26], [0.0, 2.88, 16.39], [-1.45, 4.06, 18.14], [-1.45, 1.53, 18.27], [-2.9, 2.71, 18.31], [-1.45, 5.59, 19.08], [-2.9, 5.54, 20.06], [-2.9, 2.83, 20.17], [-1.45, 2.78, 21.15], [0.0, 5.66, 21.92], [-1.45, 1.23, 21.96], [-1.45, 4.31, 22.09], [-2.9, 5.49, 23.84], [0.0, 2.97, 23.95], [-1.45, 4.14, 24.03], [0.0, 7.03, 24.74], [-1.45, 1.38, 25.7], [-1.45, 4.24, 25.9], [0.0, 4.22, 26.91], [-1.45, 1.4, 27.52], [0.01, 2.63, 27.72], [0.0, 0.18, 27.74], [-3.56, 6.5, 41.38], [-2.73, 4.26, 40.42], [-4.8, 5.35, 39.52], [-3.97, 3.1, 38.52], [-3.14, 5.33, 37.5], [-5.21, 6.46, 36.52], [-4.38, 4.22, 35.52], [-3.55, 6.46, 34.53], [-2.73, 4.22, 33.51], [-4.8, 5.35, 32.5], [-1.06, 4.19, 31.6], [-3.13, 5.3, 30.64], [-6.46, 9.87, 41.38], [-5.64, 7.62, 40.42], [1.0, 3.11, 39.52], [-6.87, 6.47, 38.52], [-6.04, 8.7, 37.5], [0.59, 4.21, 36.52], [-7.28, 7.58, 35.52], [-6.46, 9.83, 34.54], [-5.63, 7.58, 33.51], [1.01, 3.11, 32.5], [-3.96, 7.56, 31.6], [-6.03, 8.64, 30.63], [-0.66, 7.63, 41.38], [0.17, 5.38, 40.42], [-1.9, 6.47, 39.52], [-1.07, 4.22, 38.52], [-0.23, 6.46, 37.5], [-2.31, 7.58, 36.52], [-1.48, 5.34, 35.52], [-0.65, 7.58, 34.53], [0.18, 5.34, 33.51], [-1.9, 6.47, 32.5], [1.84, 5.31, 31.58], [-0.24, 6.39, 30.66], [-6.46, 5.38, 41.38], [-2.73, 8.74, 40.42], [-4.8, 9.84, 39.52], [-3.97, 7.59, 38.52], [-6.04, 4.21, 37.5], [-8.11, 5.33, 36.52], [-4.38, 8.71, 35.52], [-6.46, 5.34, 34.54], [-2.73, 8.71, 33.51], [-4.81, 9.83, 32.51], [-3.96, 3.07, 31.58], [-6.06, 4.16, 30.66], [-0.66, 3.14, 41.38], [0.17, 0.89, 40.42], [-1.9, 1.99, 39.52], [1.84, 5.35, 38.52], [-0.23, 1.97, 37.5], [-2.31, 3.09, 36.52], [1.43, 6.46, 35.52], [-0.65, 3.1, 34.53], [0.17, 0.85, 33.51], [-1.9, 1.98, 32.5], [-6.87, 6.44, 31.6], [-0.23, 1.93, 30.67]], "largest_force_eV_per_A": 0.074}, "run_times": ["structure search with the learned potential PET-MAD and D3 (220 atoms): 539 s on 16 vCPUs (AMD EPYC).", "r²SCAN+rVV10 potentials and edges of a bulk crystal in our DFT code (10 atoms): 5 s on 16 vCPUs (Intel Xeon).", "HSE06 band edges of a bulk crystal in our DFT code (10 atoms): 27 s on 16 vCPUs (Intel Xeon).", "r²SCAN+rVV10 relaxation of a slab in our DFT code, 3 runs (60 to 220 atoms): 51 to 846 s each on 16 vCPUs (AMD EPYC, Intel Xeon).", "r²SCAN+rVV10 single point of a slab in our DFT code (220 atoms): 224 s on 60 vCPUs (AMD EPYC).", "r²SCAN+rVV10 single point of a slab in our DFT code, 2 runs (60 to 160 atoms): 21 to 146 s each on 16 vCPUs (AMD EPYC, Intel Xeon)."]}